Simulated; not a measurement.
{"formula": "Y2OSeF2", "space_group": "P6_3/m", "property": "Bader charges", "method": {"name": "r²SCAN, with Bader's analysis of the density", "program": "our DFT code", "known_error": "In our tests on over 100 crystals, our DFT code's and VASP's mean charges of an element differed by 0.01 e in the median, and by about 0.3 e at most, in perchlorates, where our DFT code's match a calculation with all the electrons."}, "notes": ["Sites are numbered by element in the order of the structure's list, and are given only where an element's atoms differ by 0.05 e or more.", "A Bader charge is not an oxidation state: in a salt it's usually smaller, and in an alloy it also counts how the atoms share the space.", "Our own script averages the atoms' charges, and gives any maximum of the density on a bond between two like atoms of a non-metal or metalloid to those atoms.", "The remaining notes are on the crystal's structure and ground state.", "The gap in r²SCAN is typically 20 to 30% too narrow, by our tests."], "structure": {"cell": {"a": 13.343, "c": 3.725}, "sites": [["Y", "6h", 0.055, 0.289, 0.25], ["Y", "6h", 0.1166, 0.6026, 0.25], ["O", "6h", 0.4268, 0.0145, 0.25], ["Se", "6h", 0.4874, 0.2811, 0.25], ["F", "6h", 0.0664, 0.752, 0.25], ["F", "6h", 0.2078, 0.1064, 0.25]], "relaxed_in": "r²SCAN", "starting_structure": "a guess, made by putting other elements into another crystal's structure, and relaxing or resizing it with learned potentials"}, "values": {"mean_charges_e": {"Y": 2.22, "O": -1.42, "Se": -1.36, "F": -0.83}, "charges_of_unlike_sites_e": {"Y1": 2.3, "Y2": 2.15}, "mean_basin_volumes_Å3": {"Y": 12.8, "O": 12.5, "Se": 30.3, "F": 12.9}}, "ground_state": {"method": "r²SCAN", "program": "our DFT code", "energy_above_hull_meV_per_atom": 0, "magnetic_order": "none"}, "run_times": {"this_property": ["Our DFT code, r²SCAN single point with Bader charges (36 atoms, 90 k-points): 26 s on 16 vCPUs (AMD EPYC)."]}}